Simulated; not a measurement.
{"formula": "Zn6As5", "space_group": "R-3c", "property": "plasma frequency and Fermi velocity", "method": {"name": "r²SCAN", "program": "The DFT code and BoltzTraP2 26.3.1", "known_error": "In our tests on 28 metals, its plasma frequencies missed the measured ones by 13% in the median and were mostly too high, most of all in the magnets Fe and FeSn, at 1.7 and 2.6 times the measured."}, "notes": ["BoltzTraP2 interpolated the bands from 462 irreducible k-points. The sums over the Fermi surface are at 300 K, without spin–orbit coupling. The plasma frequency is Drude's, unscreened. All electrons are taken to have one mean free path λ, which isn't calculated. Correlations that make electrons heavier are left out."], "structure": {"cell": {"a": 11.416, "c": 11.233}, "sites": [["Zn", "36f", 0.0781, 0.2382, 0.4071], ["As", "12c", 0, 0, 0.1433], ["As", "18e", 0.349, 0, 0.25]], "relaxed_in": "r²SCAN", "starting_structure": "a guess, made by putting other elements into another crystal's structure, and relaxing or resizing it with learned potentials"}, "values": {"plasma_frequency_eV": 2.68, "rms_fermi_velocity_1e5_m_per_s": 3.62, "resistivity_times_mean_free_path_1e-16_ohm_m2": 27.6, "lowest_plasma_frequency_eV": 2.3, "highest_plasma_frequency_eV": 3.3, "resistivity_times_mean_free_path_along_best_axis_1e-16_ohm_m2": 22.6, "resistivity_times_mean_free_path_along_worst_axis_1e-16_ohm_m2": 31.0}, "ground_state": {"method": "r²SCAN", "program": "dft", "energy_above_hull_meV_per_atom": 59, "magnetic_order": "none"}, "notes_on_the_results": {"notes": ["The plasma frequency is 2.30 eV in the ab plane and 3.30 along c, with a root mean square of 2.68. On their own k-mesh, these sums have 0.40 states per eV and atom at the Fermi level.", "The resistivity times λ is 31.0 × 10⁻¹⁶ Ω m² in the ab plane and 22.6 along c, with a harmonic mean of 27.6.", "The remaining notes are on the crystal's structure and ground state.", "The ground state's Fermi level lies about 0.7 eV below a gap of about 0.9 eV, with 2 holes between them for every 22 atoms."]}, "run_times": {"this_property": ["r²SCAN single point with band energies, 7 runs (22 atoms, 128 k-points): from 19 s (bands at 28 k-points) to 2.1 min (bands at 320 k-points) on 16 vCPUs, summing to 7.7 min.", "BoltzTraP2, band interpolation and Boltzmann transport, 4 runs (22 atoms, 7 bands): from 2 s (28 irreducible k-points) to 7 s (462 irreducible k-points) on 4 vCPUs (AMD EPYC), summing to 16 s.", "Together these used 2.1 vCPU-hours."]}}